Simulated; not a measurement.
{"formula": "La12Cr5C15", "space_group": "P-62m", "property": "Bader charges", "method": {"name": "r²SCAN, with Bader's analysis of the density", "program": "our DFT code", "known_error": "In our tests on over 100 crystals, our DFT code's and VASP's mean charges of an element differed by 0.01 e in the median, and by about 0.3 e at most, in perchlorates, where our DFT code's match a calculation with all the electrons."}, "notes": ["Sites are numbered by element in the order of the structure's list, and are given only where an element's atoms differ by 0.05 e or more.", "A Bader charge is not an oxidation state: in a salt it's usually smaller, and in an alloy it also counts how the atoms share the space.", "Our own script averages the atoms' charges, and gives any maximum of the density on a bond between two like atoms of a non-metal or metalloid to those atoms.", "Electrons between the atoms, as in an electride, count as an atom's unless the density has a maximum there.", "The remaining notes are on the crystal's structure and ground state.", "r²SCAN can give a metal moments that are too large, or that the real one lacks, and can choose the wrong order."], "values": {"mean_charges_e": {"La": 1.57, "Cr": 0.65, "C": -1.47}, "charges_of_unlike_sites_e": {"La1": 1.52, "La2": 1.7, "La3": 1.53, "Cr1": 0.77, "Cr2": 0.57, "C1": -1.73, "C2": -1.04, "C3": -1.13, "C4": -1.73}, "mean_basin_volumes_Å3": {"La": 21.8, "Cr": 14.6, "C": 15.7}}, "structure": {"cell": {"a": 10.963, "c": 5.478}, "sites": [["La", "3f", 0.207, 0, 0], ["La", "3f", 0.583, 0, 0], ["La", "6k", 0.1865, 0.4609, 0.5], ["Cr", "2c", "1/3", "2/3", 0], ["Cr", "3g", 0.8598, 0, 0.5], ["C", "3g", 0.1975, 0, 0.5], ["C", "3g", 0.5646, 0, 0.5], ["C", "3g", 0.687, 0, 0.5], ["C", "6j", 0.1957, 0.483, 0]], "relaxed_in": "r²SCAN", "starting_structure": "a guess, made by putting other elements into another crystal's structure, and relaxing or resizing it with learned potentials"}, "ground_state": {"method": "r²SCAN", "program": "our DFT code", "energy_above_hull_meV_per_atom": 0, "magnetic_order": "antiferromagnetic"}, "run_times": {"this_property": ["Our DFT code, r²SCAN single point with Bader charges (64 atoms, 180 k-points, spin-polarised): 9.5 min on 16 vCPUs (Intel Xeon)."]}}